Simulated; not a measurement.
{"material": "amorphous Si₉₅Sc₅ oxynitride with 8% N", "family": "silicate, aluminate and oxynitride glasses", "design": {"Al": 0, "Mg": 0, "Sr": 0, "La": 0, "Y": 0, "Sc": 5, "Ta": 0, "Ti": 0, "nitrogen": 8}, "nominal_atomic_percent": {"Si": 32.77, "Sc": 1.73, "O": 60.27, "N": 5.24}, "method": "One small cell of this glass, which a learned potential quenched from the melt. r²SCAN in the DFT code relaxed the atoms without spin, in a cell whose volume the potential had set, and HSE06 was run on the result. A gap lies between a cell's highest filled and lowest empty levels at Γ, so tail and defect states count. The formation energy is from the elements' crystals and O₂ and N₂ molecules, with no correction. The quench is many orders of magnitude faster than any real melt's, and the glass has no hydrogen or pores, so a deposited film may be denser or lighter. This composition may crystallise, unmix or lose nitrogen when it is really melted.", "check_against_measurements": "None of these values has been checked against measurements.", "atoms_in_the_cell": {"N": 3, "O": 49, "Sc": 1, "Si": 26}, "shows_crystalline_order": false, "formation_energy_ev_per_atom": -2.773, "r2scan_gap_ev": 2.677, "hse06_gap_ev": 3.782, "relaxation": {"converged": true, "steps": 5, "energy_change_ev": -0.109, "largest_force_left_ev_per_angstrom": 0.054}, "structure_from_the_learned_potential": {"cubic_cell_side_angstrom": 10.461, "positions_angstrom": {"N": [[8.971, 5.297, 4.708], [0.163, 9.606, 10.081], [6.375, 5.313, 9.552]], "O": [[7.814, 7.445, 5.943], [6.191, 5.684, 4.5], [5.597, 3.163, 3.669], [7.303, 3.35, 1.046], [5.982, 0.04, 9.029], [3.886, 5.817, 10.256], [5.894, 0.656, 4.238], [7.956, 9.521, 10.37], [2.282, 8.065, 9.211], [8.767, 9.096, 7.948], [3.696, 4.798, 3.649], [7.843, 9.994, 5.654], [10.222, 8.715, 5.873], [4.247, 1.295, 2.287], [3.899, 1.361, 8.144], [8.97, 5.876, 8.443], [5.761, 5.231, 1.938], [0.971, 5.28, 3.332], [0.95, 1.153, 1.504], [9.287, 4.786, 1.975], [5.214, 9.885, 6.569], [7.079, 5.163, 6.836], [1.578, 8.295, 4.045], [1.39, 5.95, 7.896], [4.801, 3.438, 0.308], [4.134, 6.681, 7.964], [2.91, 10.42, 0.337], [5.487, 9.828, 0.999], [8.018, 3.41, 8.637], [3.464, 9.27, 2.58], [1.235, 8.308, 1.396], [6.32, 1.5, 6.804], [1.865, 10.347, 5.73], [2.94, 6.724, 2.328], [2.441, 4.31, 1.294], [5.744, 7.916, 9.709], [9.551, 7.185, 2.76], [0.091, 3.89, 8.749], [0.969, 1.734, 4.16], [2.823, 3.597, 9.092], [9.258, 2.253, 2.725], [9.23, 1.136, 8.815], [9.92, 10.211, 3.051], [1.452, 1.424, 9.248], [1.901, 2.294, 6.761], [3.542, 1.791, 4.782], [0.26, 6.634, 10.056], [9.619, 2.739, 0.284], [2.267, 7.945, 6.54]], "Sc": [[9.544, 8.807, 1.832]], "Si": [[2.514, 2.21, 8.282], [7.592, 4.959, 8.338], [1.345, 8.827, 5.555], [1.029, 8.068, 10.215], [6.396, 0.242, 5.707], [5.253, 0.624, 7.731], [1.373, 0.471, 0.089], [2.445, 5.213, 2.678], [9.395, 2.754, 9.164], [7.596, 5.864, 5.416], [2.328, 8.151, 2.645], [4.793, 1.761, 3.743], [9.772, 5.642, 3.31], [2.056, 1.451, 5.35], [6.123, 4.357, 0.585], [6.28, 9.387, 10.135], [8.665, 8.75, 6.336], [0.058, 1.236, 2.894], [4.039, 10.351, 1.518], [0.071, 5.544, 8.777], [9.132, 10.019, 9.224], [3.428, 4.252, 10.451], [5.069, 6.467, 9.32], [8.845, 3.314, 1.569], [5.34, 4.766, 3.468], [2.554, 7.116, 7.879]]}}, "structure_relaxed_by_dft": {"cubic_cell_side_angstrom": 10.461, "positions_angstrom": {"N": [[8.94, 5.309, 4.696], [0.169, 9.619, 10.086], [6.369, 5.321, 9.553]], "O": [[7.794, 7.454, 5.955], [6.159, 5.684, 4.519], [5.603, 3.162, 3.675], [7.298, 3.349, 1.062], [5.99, 0.056, 9.016], [3.879, 5.823, 10.243], [5.912, 0.654, 4.234], [7.957, 9.519, 10.355], [2.276, 8.062, 9.191], [8.787, 9.108, 7.934], [3.68, 4.768, 3.633], [7.86, 10.01, 5.645], [10.215, 8.698, 5.85], [4.263, 1.283, 2.3], [3.903, 1.355, 8.132], [8.971, 5.874, 8.432], [5.76, 5.221, 1.953], [0.971, 5.279, 3.33], [0.943, 1.143, 1.519], [9.286, 4.785, 1.98], [5.233, 9.898, 6.56], [7.059, 5.162, 6.846], [1.573, 8.285, 4.023], [1.385, 5.948, 7.908], [4.8, 3.444, 0.302], [4.135, 6.689, 7.942], [2.929, 10.438, 0.343], [5.495, 9.818, 0.996], [8.008, 3.422, 8.666], [3.478, 9.261, 2.574], [1.256, 8.334, 1.378], [6.329, 1.514, 6.794], [1.86, 10.339, 5.711], [2.94, 6.712, 2.299], [2.434, 4.312, 1.278], [5.723, 7.925, 9.689], [9.563, 7.184, 2.754], [0.078, 3.895, 8.792], [0.979, 1.749, 4.157], [2.834, 3.592, 9.083], [9.249, 2.25, 2.756], [9.232, 1.147, 8.827], [9.918, 10.204, 3.09], [1.478, 1.412, 9.261], [1.903, 2.28, 6.762], [3.551, 1.768, 4.787], [0.245, 6.653, 10.059], [9.607, 2.725, 0.315], [2.25, 7.937, 6.523]], "Sc": [[9.571, 8.794, 1.859]], "Si": [[2.523, 2.204, 8.276], [7.588, 4.965, 8.34], [1.33, 8.824, 5.53], [1.029, 8.071, 10.205], [6.416, 0.254, 5.706], [5.266, 0.637, 7.702], [1.382, 0.475, 0.115], [2.437, 5.208, 2.672], [9.378, 2.763, 9.198], [7.581, 5.862, 5.42], [2.341, 8.136, 2.635], [4.812, 1.76, 3.758], [9.768, 5.635, 3.326], [2.062, 1.442, 5.342], [6.122, 4.357, 0.605], [6.278, 9.391, 10.112], [8.662, 8.751, 6.315], [0.043, 1.231, 2.918], [4.055, 10.348, 1.529], [0.061, 5.546, 8.778], [9.143, 10.025, 9.211], [3.43, 4.257, 10.451], [5.062, 6.468, 9.304], [8.835, 3.311, 1.602], [5.328, 4.766, 3.484], [2.55, 7.108, 7.861]]}}, "run_times": ["a learned potential's quench at 7 K/ps in LAMMPS, 4 melts to a run, 4 runs (400 atoms): 3,552 to 3,651 s each on 4 vCPUs (AMD EPYC).", "a learned potential's quench of 6 small cells in LAMMPS (81 atoms): 199 s on 4 vCPUs (AMD EPYC).", "r²SCAN relaxation, 6 runs (79 to 81 atoms): 34 to 63 s each on 16 vCPUs (Intel Xeon).", "r²SCAN single point, 6 runs (79 to 81 atoms): 8 to 12 s each on 16 vCPUs (Intel Xeon).", "HSE06 single point, 6 runs (79 to 81 atoms): 26 to 40 s each on 16 vCPUs (Intel Xeon)."]}